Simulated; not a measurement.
{"material": "Pm-3m NdZn(110) on Pn-3m Cu₂O(110)", "family": "metals on semiconductors and insulators", "design": {"substrate": "Cu2O", "film": "NdZn", "fit": 1}, "method": "One abrupt interface between two stoichiometric slabs in vacuum, at 0 K, with the film strained to the substrate. Indices are on the axes of each space group's standard setting. Each crystal was relaxed beforehand in r²SCAN+rVV10 in VASP. The learned potential PET-MAD ranked its faces and endings, and with D3 chose the arrangement, and but for magnetic metals and some other magnets set the film's thinning and inner displacements and each slab's far face, which DFT holds as they are. r²SCAN+rVV10 in our DFT code (PAW, 480 eV, dipole correction) relaxed up to 6 Å on each side of the interface, and the same atoms of each slab alone, for up to three pairs of endings. The values are those of the pair with the highest work of separation less the cost of its two cuts, which is the potential's less what the bare slabs gain in DFT. Band edges are those of the unstrained bulk crystals in HSE06, plus any spin–orbit shift from r²SCAN in VASP, lined up by the atoms' potentials in each slab's middle, and followed to the interface along any field there.", "check_against_measurements": {"summary": "The barriers were compared with published measurements on 249 pairs, whatever face was measured and with a pair's two barriers related by its measured gap, and were 0.45 eV off for electrons and 0.53 for holes (root mean square), with the largest misses on wide gaps. Their differences between two substrates under one metal beat predicting none, though for electrons only narrowly without the gaps of over 5 eV, but those between two metals on one substrate didn't: they were 0.44 eV off against 0.38, though 70% of those measured at 0.2 eV or more had the right sign. The works were compared with those of 62 pairs, mostly from liquid drops on ceramics or glass and then raised by 28% (the median by which the solid metals' calculated surface energies exceed their liquids' measured surface tensions), and were 0.76 J/m² too high on average, most of all on nitrides, SiC and diamond, and their differences were worse than predicting none (1.04 against 0.54 J/m²). The dipole is unchecked. Where two metals' barriers were calculated to differ by 0.65 eV or more, the measured difference was typically a third of that, so a ranking of metals is the calculation's, and may not hold in real contacts. The 25 electron barriers that were calculated at 0.6 eV or less, with 1.5 eV or more for holes, were 0.5 eV too low on average. About a fifth of the library was added after this comparison: most of its magnets, ordered alloys and semimetals, every crystal of over 24 atoms, and those with Pr, Nd or a noble gas. Eleven electron barriers with those metals, seven of them Cr's, were then 0.77 eV off, or 0.43 without Cr on BN, which was 2.2 eV too low. Three more were stopped unfinished.", "properties": {"electron barrier": {"bar": "missed, with an error in a change of substrate of 0.63 eV, against a bar of 0.40 and 1.31 for predicting no change", "least_change_taken_as_resolved": "0.65 eV"}, "hole barrier": {"bar": "missed, with an error in a change of substrate of 0.80 eV, against a bar of 0.40 and 1.71 for predicting no change", "least_change_taken_as_resolved": "0.8 eV"}}, "failed": {"a barrier's change between two metals on one substrate": "an error of 0.44 eV, against a bar of 0.40 and 0.38 for predicting no change", "work of separation": "an error in a change of 1.04 J/m², against a bar of 0.45 and 0.54 for predicting no change"}}, "known_limit": "Against measurements of liquid metals on crystals with a gap, this method's works of separation did worse than predicting no change. They are those of ideal, clean faces, and can be many times the measured ones, above all on diamond, SiC and nitrides.", "warnings": ["The 4f electrons of Nd are held in the core, as for a trivalent atom, by pslibrary's PAW files with an added f projector that was set by agreement with VASP.", "Nothing tests how far the two crystals would react in time, or whether this interface could be grown. Other faces, endings or oxygen contents can give very different values."], "caution": "Some of these results are doubtful; see the notes after them.", "substrate": {"formula": "Cu2O", "space_group": "Pn-3m", "lattice_lengths_A": [4.24, 4.24, 4.24], "face": "(110)", "cells_in_the_ending": 1, "outer_planes_before_relaxing": "Cu, Cu₂O₂ at 1.5 Å, Cu₂ at 3.0 Å (the cut goes through a plane of Cu₂, and leaves it partly filled, with Cu)", "on_the_relaxed_bare_face": "each element's outermost atom lies at a depth of 0.0 Å for Cu and 0.2 Å for O", "hse06_gap_eV": 1.95, "r2scan_rvv10_gap_without_spin_orbit_coupling_eV": 0.79, "spin_orbit_coupling_included": true, "bare_ionisation_energy_eV": 5.32, "bare_electron_affinity_eV": 3.36}, "film": {"formula": "NdZn", "space_group": "Pm-3m", "lattice_lengths_A": [3.652, 3.652, 3.652], "face": "(110)", "cells_in_the_ending": 1, "outer_planes_before_relaxing": "NdZn, NdZn at 2.6 Å", "on_the_relaxed_bare_face": "each element's outermost atom lies at a depth of 0.0 Å for Nd and 0.0 Å for Zn", "note": "The lattice lengths are the unstrained crystal's, and the bare levels the strained film's.", "bare_work_function_eV": 3.47}, "fit": "4 cells of NdZn(110) on 3 of Cu₂O(110), with [001] along [1-11], in 76.3 Å² and 184 atoms; the film is strained by +0.5% and +0.5% in the plane and −0.5% along its normal", "values": {"electron_barrier_eV": 0.77, "hole_barrier_eV": 1.18, "work_of_separation_J_per_m2": 3.86, "shortest_distance_across_A": 2.22, "interface_dipole_eV": -0.67}, "standard_errors": {}, "definitions": {"electron_barrier_eV": "The substrate's conduction edge less the Fermi level.", "hole_barrier_eV": "The Fermi level less the substrate's valence edge.", "work_of_separation_J_per_m2": "The energy to part the interface into two relaxed slabs, with the film still strained.", "shortest_distance_across_A": "The shortest distance between an atom of the substrate and one of the film.", "interface_dipole_eV": "How far joining raises the film's levels against the substrate's, from where a common vacuum level puts them."}, "search": ["the learned potential PET-MAD, with D3's dispersion, relaxed 32 placings, and has a work of separation of 3.59 J/m² for this one", "Cu₂O ends, before relaxing and in one cell of its face, in Cu, Cu₂O₂ at 1.5 Å, Cu₂ at 3.0 Å (the cut goes through a plane of Cu₂, and leaves it partly filled, with Cu)", "NdZn ends, before relaxing and in one cell of its face, in NdZn, NdZn at 2.6 Å", "the potential has no spin, and was given La in place of Nd"], "other_endings": [], "bonding": "shortest distance across 2.22 Å (Nd–O, the film's atom first); contacts within 1.17 times their covalent radii and 0.7 Å of both atoms' shortest: Nd–O 15.7 per nm² at 2.22–2.43 Å, Zn–Cu 11.8 per nm² at 2.39–2.90 Å, Nd–Cu 2.6 per nm² at 2.95–2.96 Å", "structure": {"cell_A": [[4.24, 5.996, 0.0], [-8.48, 5.996, 0.0], [0.0, 0.0, 48.0]], "symbols": "Cu Cu Cu O O Cu Cu Cu Cu O O Cu Cu Cu Cu O O Cu Cu Cu Cu O O Cu Cu Cu Cu O O Cu Cu Cu Cu O O Cu Cu Cu Cu O O Cu Cu Cu Cu O O Cu Cu Cu Cu O O Cu Cu Cu Cu O O Cu Cu Cu Cu O O Cu Cu Cu Cu O O Cu Cu Cu Cu O O Cu Cu Cu Cu O O Cu Cu Cu Cu O O Cu Cu Cu Cu O O Cu Cu Cu Cu O O Cu Cu Cu Cu O O Cu Cu Cu Cu O O Cu Cu Cu Cu O O Cu Cu Cu Cu O O Cu Cu Cu Cu O O Cu Cu Cu Cu O O Cu Cu Cu Cu O O Cu Nd Zn Nd Zn Nd Zn Nd Zn Nd Zn Nd Zn Nd Zn Nd Zn Nd Zn Nd Zn Nd Zn Nd Zn Nd Zn Nd Zn Nd Zn Nd Zn Nd Zn Nd Zn Nd Zn Nd Zn", "substrate_atoms": 144, "positions_from_the_learned_potential_A": [[-2.42, 9.0, 6.54], [-5.12, 4.6, 7.35], [-0.88, 7.41, 7.35], [-4.19, 9.0, 7.19], [-1.99, 6.0, 7.22], [-3.1, 6.0, 8.67], [-3.32, 8.99, 8.85], [-1.0, 7.51, 10.21], [-5.24, 4.49, 10.2], [-4.19, 6.0, 10.17], [-2.09, 9.0, 10.23], [-3.18, 8.99, 11.69], [-3.18, 6.0, 11.69], [-5.3, 4.5, 13.19], [-1.06, 7.49, 13.19], [-4.24, 8.99, 13.19], [-2.12, 6.0, 13.19], [-3.18, 6.0, 14.69], [-3.18, 8.99, 14.69], [-1.06, 7.49, 16.18], [-5.3, 4.5, 16.18], [-4.24, 6.0, 16.18], [-2.12, 8.99, 16.18], [-3.18, 8.99, 17.68], [-3.18, 6.0, 17.68], [-5.3, 4.5, 19.18], [-1.06, 7.49, 19.18], [-4.24, 8.99, 19.18], [-2.12, 6.0, 19.18], [-3.18, 6.0, 20.68], [-3.18, 8.99, 20.68], [-1.06, 7.49, 22.18], [-5.3, 4.5, 22.18], [-4.24, 6.0, 22.18], [-2.12, 8.99, 22.18], [-3.18, 8.99, 23.68], [-3.18, 6.0, 23.68], [-5.29, 4.43, 25.14], [-1.14, 7.44, 25.02], [-4.19, 9.06, 25.19], [-2.3, 6.05, 25.29], [-3.65, 5.71, 26.79], [-2.75, 8.72, 26.44], [-2.69, 6.67, 28.74], [-5.25, 4.18, 27.69], [-4.4, 7.58, 27.92], [-1.76, 8.29, 28.04], [3.09, 5.95, 30.04], [1.82, 3.0, 6.54], [-5.12, 10.59, 7.35], [-5.12, 7.41, 7.35], [0.05, 3.0, 7.19], [-6.23, 6.0, 7.22], [-7.34, 6.0, 8.67], [0.92, 3.0, 8.85], [-5.24, 7.51, 10.21], [-5.24, 10.48, 10.2], [-8.43, 6.0, 10.17], [-6.33, 9.0, 10.23], [1.06, 3.0, 11.69], [-7.42, 6.0, 11.69], [3.18, 4.5, 13.19], [-5.3, 7.49, 13.19], [-0.0, 3.0, 13.19], [-6.36, 6.0, 13.19], [-7.42, 6.0, 14.69], [1.06, 3.0, 14.69], [-5.3, 7.49, 16.18], [3.18, 4.5, 16.18], [0.0, 0.0, 16.18], [2.12, 3.0, 16.18], [1.06, 3.0, 17.68], [-7.42, 6.0, 17.68], [3.18, 4.5, 19.18], [-5.3, 7.49, 19.18], [-0.0, 3.0, 19.18], [-6.36, 6.0, 19.18], [-7.42, 6.0, 20.68], [1.06, 3.0, 20.68], [-5.3, 7.49, 22.18], [3.18, 4.5, 22.18], [0.0, 0.0, 22.18], [2.12, 3.0, 22.18], [1.06, 3.0, 23.68], [-7.42, 6.0, 23.68], [3.32, 4.71, 25.13], [-5.21, 7.5, 24.88], [-0.04, 3.14, 25.13], [-6.26, 6.0, 25.12], [-7.76, 6.57, 26.18], [0.62, 2.9, 26.91], [-5.32, 9.08, 27.01], [-4.55, 11.28, 27.84], [-6.94, 5.03, 28.37], [0.9, 2.48, 28.72], [2.16, 4.01, 28.96], [-2.42, 3.0, 6.54], [-0.88, 4.6, 7.35], [-0.88, 1.41, 7.35], [-4.19, 3.0, 7.19], [2.24, 6.0, 7.22], [1.14, 6.0, 8.67], [-3.32, 3.0, 8.85], [-1.0, 1.52, 10.21], [-1.0, 4.49, 10.2], [0.05, 6.0, 10.17], [-2.09, 3.0, 10.23], [-3.18, 3.0, 11.69], [1.06, 6.0, 11.69], [-1.06, 4.5, 13.19], [-1.06, 1.5, 13.19], [-4.24, 3.0, 13.19], [2.12, 6.0, 13.19], [1.06, 6.0, 14.69], [-3.18, 3.0, 14.69], [-1.06, 1.5, 16.18], [-1.06, 4.5, 16.18], [-0.0, 6.0, 16.18], [-2.12, 3.0, 16.18], [-3.18, 3.0, 17.68], [1.06, 6.0, 17.68], [-1.06, 4.5, 19.18], [-1.06, 1.5, 19.18], [-4.24, 3.0, 19.18], [2.12, 6.0, 19.18], [1.06, 6.0, 20.68], [-3.18, 3.0, 20.68], [-1.06, 1.5, 22.18], [-1.06, 4.5, 22.18], [-0.0, 6.0, 22.18], [-2.12, 3.0, 22.18], [-3.18, 3.0, 23.68], [1.06, 6.0, 23.68], [-1.19, 4.58, 25.1], [-1.22, 1.65, 25.16], [-0.01, 8.88, 25.15], [2.02, 6.06, 25.2], [1.62, 5.34, 27.0], [-3.09, 3.29, 26.67], [-1.3, 1.55, 27.61], [-1.4, 4.61, 27.59], [0.19, 5.21, 28.47], [-1.84, 1.67, 29.53], [-3.34, 4.48, 29.05], [-0.61, 3.08, 41.46], [-5.9, 9.07, 41.21], [-6.99, 7.58, 38.65], [0.44, 4.59, 38.92], [-0.63, 3.09, 36.08], [-5.93, 9.09, 36.08], [1.37, 1.99, 33.52], [0.77, 5.03, 33.1], [-0.63, 3.45, 30.14], [2.38, 4.0, 31.33], [-4.85, 6.08, 41.46], [-1.66, 6.08, 41.21], [-2.75, 4.58, 38.65], [-3.8, 7.59, 38.92], [-4.87, 6.09, 36.08], [-1.69, 6.09, 36.08], [-2.48, 4.34, 33.63], [-4.13, 7.07, 32.84], [-6.03, 6.87, 29.28], [-2.62, 6.05, 31.04], [1.51, 6.08, 41.46], [-8.02, 6.08, 41.21], [-4.87, 10.58, 38.65], [-1.68, 1.59, 38.92], [1.49, 6.09, 36.08], [-8.05, 6.09, 36.08], [-4.49, 10.17, 33.79], [2.52, 7.08, 33.13], [0.18, 7.41, 29.07], [-7.99, 5.96, 31.69], [-2.73, 9.08, 41.46], [-3.78, 3.08, 41.21], [-0.63, 7.58, 38.65], [-5.92, 4.59, 38.92], [-2.75, 9.09, 36.08], [-3.81, 3.09, 36.08], [-0.98, 7.72, 33.21], [-5.83, 5.01, 32.96], [-3.25, 9.3, 29.72], [-4.35, 4.04, 31.16]], "relaxed_positions_A": [[-2.42, 9.0, 6.54], [-5.12, 4.6, 7.35], [-0.88, 7.41, 7.35], [-4.19, 9.0, 7.19], [-1.99, 6.0, 7.22], [-3.1, 6.0, 8.67], [-3.32, 8.99, 8.85], [-1.0, 7.51, 10.21], [-5.24, 4.49, 10.2], [-4.19, 6.0, 10.17], [-2.09, 9.0, 10.23], [-3.18, 8.99, 11.69], [-3.18, 6.0, 11.69], [-5.3, 4.5, 13.19], [-1.06, 7.49, 13.19], [-4.24, 8.99, 13.19], [-2.12, 6.0, 13.19], [-3.18, 6.0, 14.69], [-3.18, 8.99, 14.69], [-1.06, 7.49, 16.18], [-5.3, 4.5, 16.18], [-4.24, 6.0, 16.18], [-2.12, 8.99, 16.18], [-3.18, 8.99, 17.68], [-3.18, 6.0, 17.68], [-5.3, 4.5, 19.18], [-1.06, 7.49, 19.18], [-4.24, 8.99, 19.18], [-2.12, 6.0, 19.18], [-3.18, 6.0, 20.68], [-3.18, 8.99, 20.68], [-1.06, 7.49, 22.18], [-5.3, 4.5, 22.18], [-4.24, 6.0, 22.18], [-2.12, 8.99, 22.18], [-3.18, 8.99, 23.68], [-3.18, 6.0, 23.68], [-5.37, 4.53, 25.16], [-0.99, 7.55, 25.01], [-4.19, 8.8, 25.22], [-2.07, 6.07, 25.12], [-3.47, 5.83, 26.47], [-2.78, 8.74, 26.49], [-2.86, 6.99, 28.46], [-5.12, 4.55, 27.63], [-4.3, 8.46, 28.51], [-1.63, 8.69, 28.01], [2.15, 6.01, 31.2], [1.82, 3.0, 6.54], [-5.12, 10.59, 7.35], [-5.12, 7.41, 7.35], [0.05, 3.0, 7.19], [-6.23, 6.0, 7.22], [-7.34, 6.0, 8.67], [0.92, 3.0, 8.85], [-5.24, 7.51, 10.21], [-5.24, 10.48, 10.2], [-8.43, 6.0, 10.17], [-6.33, 9.0, 10.23], [1.06, 3.0, 11.69], [-7.42, 6.0, 11.69], [3.18, 4.5, 13.19], [-5.3, 7.49, 13.19], [0.0, 3.0, 13.19], [-6.36, 6.0, 13.19], [-7.42, 6.0, 14.69], [1.06, 3.0, 14.69], [-5.3, 7.49, 16.18], [3.18, 4.5, 16.18], [0.0, 0.0, 16.18], [2.12, 3.0, 16.18], [1.06, 3.0, 17.68], [-7.42, 6.0, 17.68], [3.18, 4.5, 19.18], [-5.3, 7.49, 19.18], [0.0, 3.0, 19.18], [-6.36, 6.0, 19.18], [-7.42, 6.0, 20.68], [1.06, 3.0, 20.68], [-5.3, 7.49, 22.18], [3.18, 4.5, 22.18], [0.0, 0.0, 22.18], [2.12, 3.0, 22.18], [1.06, 3.0, 23.68], [-7.42, 6.0, 23.68], [3.28, 4.37, 25.08], [-5.33, 7.33, 25.24], [0.09, 3.08, 25.21], [-6.57, 5.96, 25.32], [-8.09, 6.01, 26.79], [0.79, 3.25, 26.95], [-5.06, 9.95, 27.56], [-5.03, 12.11, 29.02], [-6.85, 5.28, 28.24], [0.72, 2.94, 28.83], [1.56, 4.69, 29.1], [-2.42, 3.0, 6.54], [-0.88, 4.6, 7.35], [-0.88, 1.41, 7.35], [-4.19, 3.0, 7.19], [2.24, 6.0, 7.22], [1.14, 6.0, 8.67], [-3.32, 3.0, 8.85], [-1.0, 1.52, 10.21], [-1.0, 4.49, 10.2], [0.05, 6.0, 10.17], [-2.09, 3.0, 10.23], [-3.18, 3.0, 11.69], [1.06, 6.0, 11.69], [-1.06, 4.5, 13.19], [-1.06, 1.5, 13.19], [-4.24, 3.0, 13.19], [2.12, 6.0, 13.19], [1.06, 6.0, 14.69], [-3.18, 3.0, 14.69], [-1.06, 1.5, 16.18], [-1.06, 4.5, 16.18], [0.0, 6.0, 16.18], [-2.12, 3.0, 16.18], [-3.18, 3.0, 17.68], [1.06, 6.0, 17.68], [-1.06, 4.5, 19.18], [-1.06, 1.5, 19.18], [-4.24, 3.0, 19.18], [2.12, 6.0, 19.18], [1.06, 6.0, 20.68], [-3.18, 3.0, 20.68], [-1.06, 1.5, 22.18], [-1.06, 4.5, 22.18], [0.0, 6.0, 22.18], [-2.12, 3.0, 22.18], [-3.18, 3.0, 23.68], [1.06, 6.0, 23.68], [-1.07, 4.52, 25.1], [-0.93, 1.52, 25.08], [0.05, 9.06, 25.2], [2.3, 5.95, 24.96], [2.17, 5.88, 26.95], [-3.08, 3.45, 26.78], [-1.26, 2.08, 27.56], [-1.41, 4.82, 27.72], [0.32, 5.6, 27.63], [-2.98, 1.83, 30.85], [-3.3, 4.78, 29.13], [-0.13, 2.93, 41.16], [-5.43, 8.93, 40.9], [-6.51, 7.43, 38.34], [0.92, 4.44, 38.62], [-0.15, 2.94, 35.77], [-5.45, 8.94, 35.77], [2.34, 1.27, 33.04], [0.67, 4.28, 32.99], [-1.02, 3.04, 30.35], [2.28, 3.6, 31.11], [-4.37, 5.93, 41.16], [-1.19, 5.93, 40.9], [-2.27, 4.43, 38.34], [-3.32, 7.44, 38.62], [-4.39, 5.94, 35.77], [-1.21, 5.94, 35.77], [-2.47, 4.65, 33.35], [-3.04, 7.76, 32.82], [-6.16, 7.29, 28.94], [-2.26, 6.34, 30.78], [1.99, 5.93, 41.16], [-7.55, 5.93, 40.9], [-4.39, 10.43, 38.34], [-1.2, 1.44, 38.62], [1.97, 5.94, 35.77], [-7.57, 5.94, 35.77], [-4.61, 10.5, 33.36], [3.37, 7.53, 33.24], [0.14, 7.48, 28.8], [-8.14, 6.41, 31.18], [-2.25, 8.93, 41.16], [-3.31, 2.93, 40.9], [-0.15, 7.43, 38.34], [-5.44, 4.44, 38.62], [-2.27, 8.94, 35.77], [-3.33, 2.94, 35.77], [0.06, 7.43, 32.71], [-5.79, 4.16, 33.07], [-2.92, 9.66, 29.82], [-4.55, 5.21, 31.18]], "largest_force_eV_per_A": 0.074}, "notes_on_the_results": {"warnings": ["Cu₂O's bare levels, and so the dipole, are those of its partly filled plane, and may be far from a real surface's. So may the line-up, where the crystals hardly bond.", "The joined cell has rearranged, moving an atom of Cu in Cu₂O by 3.5 Å and an atom of Nd in NdZn by 3.0 Å, and another search could end elsewhere.", "The crystals have begun to react or mix, and the values include that. These atoms have lost at least half of their shortest bonds to their own crystal, and are bonded to the other: 3 O of Cu₂O (from Cu to Nd), 4 Cu of Cu₂O (from O to Nd), 2 Cu of Cu₂O (from O to Zn) and 2 Nd of NdZn (from Zn to O).", "Alone, the slab of Cu₂O has rearranged, moving an atom of Cu by 2.1 Å. Its bare levels are that slab's, and the work is measured against it.", "In the joined cell, through much of the slab of NdZn, some distances between neighbours have changed by about 0.5 Å beyond any strain, so it may no longer have the structure that is named."]}, "run_times": ["structure search with the learned potential PET-MAD and D3 (184 atoms): 955 s on 16 vCPUs (AMD EPYC).", "r²SCAN+rVV10 potentials and edges of a bulk crystal in our DFT code (6 atoms): 6 s on 16 vCPUs (AMD EPYC).", "HSE06 band edges of a bulk crystal in our DFT code (6 atoms): 9 s on 16 vCPUs (AMD EPYC).", "r²SCAN+rVV10 relaxation of a slab in our DFT code, 4 runs (40 to 184 atoms): 90 to 2,418 s each on 16 vCPUs (AMD EPYC).", "r²SCAN+rVV10 single point of a slab in our DFT code (184 atoms): 393 s on 60 vCPUs (AMD EPYC).", "r²SCAN+rVV10 single point of a slab in our DFT code, 2 runs (40 to 144 atoms): 43 to 346 s each on 16 vCPUs (AMD EPYC)."]}